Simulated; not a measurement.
{"formula": "NiPd3As8", "space_group": "R-3", "property": "Bader charges", "method": {"name": "r²SCAN, with Bader's analysis of the density", "program": "our DFT code", "known_error": "In our tests on over 100 crystals, our DFT code's and VASP's mean charges of an element differed by 0.01 e in the median, and by about 0.3 e at most, in perchlorates, where our DFT code's match a calculation with all the electrons."}, "notes": ["A Bader charge is not an oxidation state: in a salt it's usually smaller, and in an alloy it also counts how the atoms share the space.", "Our own script averages the atoms' charges, and gives any maximum of the density on a bond between two like atoms of a non-metal or metalloid to those atoms.", "Electrons between the atoms, as in an electride, count as an atom's unless the density has a maximum there."], "values": {"mean_charges_e": {"Ni": 0.13, "Pd": -0.12, "As": 0.03}, "mean_basin_volumes_Å3": {"Ni": 12.0, "Pd": 16.8, "As": 18.7}}, "structure": {"cell": {"a": 8.425, "c": 10.34}, "sites": [["Ni", "3a", 0, 0, 0], ["Pd", "9e", 0.5, 0, 0], ["As", "6c", 0, 0, 0.3841], ["As", "18f", 0.0112, 0.2484, 0.8758]], "relaxed_in": "r²SCAN", "starting_structure": "a guess, made by putting other elements into another crystal's structure, and relaxing or resizing it with learned potentials"}, "ground_state": {"method": "r²SCAN", "program": "our DFT code", "energy_above_hull_meV_per_atom": 12, "magnetic_order": "none"}, "run_times": {"this_property": ["Our DFT code, r²SCAN single point with Bader charges (12 atoms, 432 k-points): 18 s on 16 vCPUs (AMD EPYC)."]}}